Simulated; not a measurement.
{"title": "Ordered monolayers of R–PO(OH)₂ (R = octyl) on bare Al(111)", "method": "Plane-wave PAW DFT in VASP 6.6.1, at 0 K with no vibrations. rev-vdW-DF2 relaxed the structures, and r²SCAN+rVV10, optB88-vdW and BEEF-vdW are single points on those. The three vdW-DFs use VASP's recommended PAW datasets at 500 eV, and r²SCAN+rVV10 harder ones at 600 eV. The single points have real-space projectors, a dipole correction and on a metal a finer mesh of k-points than the relaxations. Smearing is Gaussian, of 0.15 eV on a metal and otherwise 0.03, and energies are extrapolated to none. At each density, rigid molecules with extended chains were packed from random starts, the learned potential PET-MAD-S with D3 relaxed and varied the best of those, and DFT relaxed the lowest few. The free molecule is the lowest of up to four conformers, with its chain extended. Where a layer seemed to lie too high it had a further start, which was built from a like layer with another tail or on a like face, or came from a longer search on the potential.", "known_errors": "This kind of calculation missed our marks against measured monolayers, each of which was compared at its measured density, or else at the one with the lowest energy per molecule. For 33 layers the change of work function was off by 0.5 to 0.6 eV (69 to 87%, by the functional), mostly too negative, which is about as poor as guessing one value. Only 8 of those were measured from a clean face, and there rev-vdW-DF2 was off by 0.4 eV (56%). The tilts of 22 were off by 23° (109%), mostly too large. The thicknesses of 13 were off by 18%, and the densities of 18 by 19%, both mostly too small. The energies are unchecked. A second, harder search of 55 random layers found a packing over 0.1 eV lower for 3 of them, by up to 0.3 eV (16%). It moved their changes of work function, which depend strongly on the packing, by about 0.14 eV (12%) on average, and by up to 1.6 eV. Finer k-points moved 16 layers' energies by at most 0.02 eV (0.3% on average). The layer is a perfect crystal with at most three molecules in its cell, on a flat face. So small a cell can space the heads unevenly, which overstates a layer's crowding. A real layer has disordered chains, domains and pinholes, and may rebuild the face, as thiolates do on Cu, Ag and Au by binding adatoms. The search started from the stated form of the head, with acidic protons free to move, so another form may be lower. No barrier to forming the layer, or to its falling apart, was calculated. The energies leave out the entropy that a gas loses on binding, and any solvent, so they don't by themselves say which density forms. ", "face": {"name": "bare Al(111)", "made": "The slab was cut from the bulk crystal, with 4 atomic layers. The lowest 2 are held at the bulk's places. It keeps the lattice constants of r²SCAN+rVV10, and was relaxed again in each layer's own cell.", "known_error": "This slab is thin: in single points with six more planes, three layers bound 0.05 to 0.14 eV (3 to 4%) more weakly, and their changes of work function were up to 0.1 eV (8%) more negative."}, "molecule": {"formula": "C₈H₁₉O₃P", "smiles": "OP(=O)(O)CCCCCCCC", "R": "octyl"}, "equation": "R–PO(OH)₂ → RPO₃* + H₂", "notation": "* marks what is on the face, and a negative energy is downhill from the clean face and the gas. A tilt is from the face's normal, and the thickness runs from the clean face's highest atom to each molecule's highest, both other than H, and is averaged over the cell's molecules. The change of work function is that of the vacuum level over the face, against that under the slab.", "layers": [{"molecules_per_nm²": 4.84, "area_per_molecule_Å²": 20.7, "molecules_in_the_cell": 1, "k_points": "10×10", "energy_of_the_equation_per_molecule_eV": {"rev-vdW-DF2": -4.47, "r²SCAN+rVV10": -4.63, "optB88-vdW": -5.19, "BEEF-vdW": -4.14}, "energy_per_area_in_rev-vdW-DF2_eV_per_nm²": -21.6, "change_of_work_function_eV": {"rev-vdW-DF2": -1.81, "r²SCAN+rVV10": -1.9, "optB88-vdW": -1.76, "BEEF-vdW": -1.75}, "work_function_of_the_clean_slab_eV": {"rev-vdW-DF2": 4.32, "r²SCAN+rVV10": 4.21, "optB88-vdW": 4.26, "BEEF-vdW": 4.32}, "tilt_of_each_tail_degrees": [35], "thickness_Å": 12.3, "gauche_bonds_within_the_cell's_tails": 0, "each_molecule's_bonds_to_the_face_Å": ["O–Al 1.78, O–Al 1.80, O–Al 1.82"], "packings_relaxed_with_the_potential": 60, "DFT's_other_packings_above_it_eV_per_molecule": [0.67, 0.68, 0.76], "doubts": ["Some of these results are doubtful; see the notes after them."], "notes_on_the_results": {"doubts": ["The molecules have pulled 1 Al a cell out of the face, so they may go on to etch it."]}}, {"molecules_per_nm²": 4.15, "area_per_molecule_Å²": 24.1, "molecules_in_the_cell": 2, "k_points": "4×9", "energy_of_the_equation_per_molecule_eV": {"rev-vdW-DF2": -4.17, "r²SCAN+rVV10": -4.24, "optB88-vdW": -4.77, "BEEF-vdW": -3.88}, "energy_per_area_in_rev-vdW-DF2_eV_per_nm²": -17.3, "change_of_work_function_eV": {"rev-vdW-DF2": -1.38, "r²SCAN+rVV10": -1.47, "optB88-vdW": -1.32, "BEEF-vdW": -1.28}, "work_function_of_the_clean_slab_eV": {"rev-vdW-DF2": 4.23, "r²SCAN+rVV10": 4.15, "optB88-vdW": 4.21, "BEEF-vdW": 4.27}, "tilt_of_each_tail_degrees": [45, 40], "thickness_Å": 11.1, "gauche_bonds_within_the_cell's_tails": 0, "each_molecule's_bonds_to_the_face_Å": ["O–Al 1.80, O–Al 1.80, O–Al 1.84", "O–Al 1.78, O–Al 1.84, O–Al 1.85"], "packings_relaxed_with_the_potential": 80, "DFT's_other_packings_above_it_eV_per_molecule": [0.36, 0.36], "doubts": ["Some of these results are doubtful; see the notes after them."], "notes_on_the_results": {"doubts": ["The molecules have pulled 1 Al a cell out of the face, so they may go on to etch it."]}}, {"molecules_per_nm²": 3.63, "area_per_molecule_Å²": 27.6, "molecules_in_the_cell": 1, "k_points": "8×8", "energy_of_the_equation_per_molecule_eV": {"rev-vdW-DF2": -3.77, "r²SCAN+rVV10": -3.87, "optB88-vdW": -4.23, "BEEF-vdW": -3.58}, "energy_per_area_in_rev-vdW-DF2_eV_per_nm²": -13.7, "change_of_work_function_eV": {"rev-vdW-DF2": -1.16, "r²SCAN+rVV10": -1.24, "optB88-vdW": -1.11, "BEEF-vdW": -1.03}, "work_function_of_the_clean_slab_eV": {"rev-vdW-DF2": 4.27, "r²SCAN+rVV10": 4.17, "optB88-vdW": 4.23, "BEEF-vdW": 4.28}, "tilt_of_each_tail_degrees": [48], "thickness_Å": 9.9, "gauche_bonds_within_the_cell's_tails": 0, "each_molecule's_bonds_to_the_face_Å": ["O–Al 1.84, O–Al 1.86, O–Al 1.87"], "packings_relaxed_with_the_potential": 80, "DFT's_other_packings_above_it_eV_per_molecule": [0.0, 0.0]}], "between_the_densities": {"molecules_per_nm²_with_the_lowest_energy_per_molecule": {"rev-vdW-DF2": 4.84, "r²SCAN+rVV10": 4.84, "optB88-vdW": 4.84, "BEEF-vdW": 4.84}, "one_density_is_within_0.05_eV_of_the_lowest_in_every_method": true, "energy_of_each_added_molecule_eV": {"from 3.63 to 4.15 per nm²": {"rev-vdW-DF2": -7.0, "r²SCAN+rVV10": -6.8, "optB88-vdW": -8.5, "BEEF-vdW": -6.0}, "from 4.15 to 4.84 per nm²": {"rev-vdW-DF2": -6.3, "r²SCAN+rVV10": -7.0, "optB88-vdW": -7.7, "BEEF-vdW": -5.7}}, "note": "An added molecule's energy is a small difference between two layers, which magnifies their errors several times."}, "structure_of_one_layer": {"molecules_per_nm²": 4.84, "cell_Å": [[-4.23, -2.442, 0.0], [0.0, -4.885, 0.0], [0.0, 0.0, 42.0]], "atoms_Å": ["Al -2.82 -3.26 1.00 held", "Al -1.41 -4.07 3.30 held", "Al -0.01 0.02 5.71", "Al -2.80 -3.26 7.87", "Al -1.41 -0.81 1.00 held", "Al 0.00 -1.63 3.30 held", "Al -2.83 -4.89 5.69", "Al -1.43 -0.83 7.96", "Al 0.00 -3.26 1.00 held", "Al -2.82 -1.63 3.30 held", "Al -1.40 -2.44 5.66", "Al -0.75 -5.39 10.43", "O -4.53 -6.17 10.89", "P -3.54 -5.31 11.69", "O -2.09 -5.80 11.60", "O -3.63 -3.85 11.21", "C -4.04 -5.31 13.43", "C -4.20 -6.68 14.10", "C -4.75 -6.54 15.52", "C -5.04 -7.86 16.22", "C -5.63 -7.68 17.61", "C -5.94 -8.98 18.34", "C -6.54 -8.77 19.73", "C -6.84 -10.06 20.47", "H -3.32 -4.68 13.98", "H -5.01 -4.78 13.43", "H -3.23 -7.21 14.12", "H -4.88 -7.30 13.50", "H -5.69 -5.95 15.48", "H -4.05 -5.94 16.13", "H -5.73 -8.46 15.60", "H -4.11 -8.46 16.29", "H -6.56 -7.08 17.54", "H -4.94 -7.07 18.23", "H -5.01 -9.58 18.43", "H -6.63 -9.59 17.73", "H -7.47 -8.17 19.63", "H -5.85 -8.15 20.33", "H -7.54 -10.70 19.90", "H -5.93 -10.65 20.65", "H -7.31 -9.87 21.46"]}, "run_times": ["rev-vdW-DF2 relaxation of a molecule in VASP, with the learned potential PET-MAD-S choosing the steps, 4 runs (31 atoms): 406 to 775 s each on 32 vCPUs (AMD EPYC).", "single points of a molecule in VASP, in rev-vdW-DF2, optB88-vdW, BEEF-vdW (31 atoms): 419 s on 32 vCPUs (AMD EPYC).", "single points of a molecule in VASP, in r²SCAN+rVV10 (31 atoms): 472 s on 32 vCPUs (AMD EPYC).", "rev-vdW-DF2 relaxation of a molecule in VASP, with the learned potential PET-MAD-S choosing the steps (2 atoms): 160 s on 8 vCPUs (AMD EPYC).", "single points of a molecule in VASP, in rev-vdW-DF2, optB88-vdW, BEEF-vdW (2 atoms): 206 s on 8 vCPUs (AMD EPYC).", "single points of a molecule in VASP, in r²SCAN+rVV10 (2 atoms): 183 s on 8 vCPUs (AMD EPYC).", "search over packings with the learned potential PET-MAD-S and D3, 2 runs (41 to 45 atoms): 157 to 199 s each on 16 vCPUs (AMD EPYC).", "rev-vdW-DF2 relaxation in VASP, with the learned potential PET-MAD-S choosing the steps, 15 runs (12 to 45 atoms): 495 to 1,774 s each on 16 vCPUs (AMD EPYC, Intel Xeon).", "single points in VASP, in rev-vdW-DF2, optB88-vdW, BEEF-vdW, 7 runs (12 to 45 atoms): 534 to 1,395 s each on 16 vCPUs (AMD EPYC).", "single points in VASP, in r²SCAN+rVV10, 6 runs (12 to 86 atoms): 706 to 1,969 s each on 32 vCPUs (AMD EPYC, Intel Xeon).", "single points in VASP, in rev-vdW-DF2, with spin, 2 runs (41 to 45 atoms): 428 to 563 s each on 16 vCPUs (AMD EPYC, Intel Xeon).", "search over packings with the learned potential PET-MAD-S and D3, 2 runs (86 atoms): 480 to 537 s each on 32 vCPUs (AMD EPYC, Intel Xeon).", "rev-vdW-DF2 relaxation in VASP, with the learned potential PET-MAD-S choosing the steps, 4 runs (86 atoms): 1,383 to 1,960 s each on 32 vCPUs (AMD EPYC, Intel Xeon).", "single points in VASP, in rev-vdW-DF2, optB88-vdW, BEEF-vdW (86 atoms): 1,504 s on 32 vCPUs (Intel Xeon).", "single points in VASP, in rev-vdW-DF2, with spin (86 atoms): 1,112 s on 32 vCPUs (AMD EPYC)."]}